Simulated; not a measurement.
{"formula": "Fr2LaAgBr6", "space_group": "Fm-3m", "property": "orbital make-up of the electronic states", "method": {"name": "r²SCAN+rVV10, with Löwdin's projections of the states", "program": "our DFT code", "known_error": "In our tests on 61 crystals, our DFT code and VASP agreed within 0.05 eV on a centre and 1 point on a share nine times in ten, but another choice of orbitals often changes a share by 10 to 60% of itself, and typically moves a centre by 0.1 eV, or by 0.3 for an early metal's d and 0.7 for a metal's p."}, "notes": ["Our DFT code projects the states on free atoms' orbitals, made orthogonal by Löwdin's method, and our own script averages over energy, so counts and shares are approximate.", "A shell's centre is the mean energy of the middle 80% of its filled states, over all its element's atoms, and its marks are the means around their 10% and 90% points. Its count includes its share of the bonds, so a formally empty shell has one too.", "Energies are from the valence-band top, and states are counted down to −12 eV, or −17 for La 5d and Br 4p. A shell may have gaps between its marks, so its centre is a mean and needn't be a level. Weight in a distant band can pull a mark far out, and the centre too.", "The shares of the highest filled and the lowest empty state are means over any states that are degenerate with them. Those within 0.3 eV can differ, since a flatter band nearby can outweigh that state.", "The rest of the states lies in shells that aren't named, such as most elements' outer s, or in no orbital, as between the atoms. Most metals' empty p shells aren't projected on, so their neighbours' counts and shares take in part of that weight.", "The d shell of La is wide enough to take in part of the neighbours' states, so its weight in the filled states can be too high.", "The f shell of La is empty in the free atom, so its count is mixed in from other states, and its weight in the filled states depends much on the projection.", "r²SCAN puts the empty f levels of La too low, so their share of the lowest empty states can be too high.", "These states are calculated without spin–orbit coupling, which would split Br 4p.", "The remaining notes are on the crystal's structure and ground state.", "Nearly all the compounds of Fr from which the hull is built are copies of like elements' compounds, so a missing competing phase is likelier than usual.", "r²SCAN+rVV10 puts Cu's and Ag's filled d levels too high, so such a compound's gap is typically 1 to 2 eV too narrow, and can close.", "With spin–orbit coupling a gap in r²SCAN+rVV10 is usually too narrow, so it needn't be nearer the real one than the gap without."], "structure": {"cell": {"a": 11.434}, "sites": [["Fr", "8c", 0.25, 0.25, 0.25], ["Ag", "4a", 0, 0, 0], ["La", "4b", 0.5, 0.5, 0.5], ["Br", "24e", 0.246, 0, 0]], "relaxed_in": "r²SCAN+rVV10", "starting_structure": "a guess, made by putting other elements into another crystal's structure, with its cell estimated from like compounds, by learned potentials and a fit to DFT's volumes"}, "values": {"filled_shells": {"Ag 4d": {"electrons_per_atom": 9.9, "centre_eV": -1.93, "lower_mark_eV": -3.3, "upper_mark_eV": -0.3}, "La 5d": {"electrons_per_atom": 1.7, "centre_eV": null, "lower_mark_eV": null, "upper_mark_eV": -1.1}, "La 4f": {"electrons_per_atom": 0.2, "centre_eV": -1.33, "lower_mark_eV": -2.6, "upper_mark_eV": -0.2}, "Br 4p": {"electrons_per_atom": 5.5, "centre_eV": -1.87, "lower_mark_eV": -3.2, "upper_mark_eV": -0.9}}, "shares_within_0.3_eV_of_the_valence_band_top_percent": {"Br 4p": 51, "Ag 4d": 42, "La 4f": 2, "La 5d": 2, "the rest": 3}, "shares_within_0.3_eV_of_the_conduction_band_bottom_percent": {"La 4f": 95, "Br 4p": 1, "La 5d": 1, "the rest": 3}, "shares_of_the_highest_filled_state_percent": {"Br 4p": 55, "Ag 4d": 40, "La 4f": 3, "the rest": 2}, "shares_of_the_lowest_empty_state_percent": {"La 4f": 97, "the rest": 3}}, "ground_state": {"method": "r²SCAN+rVV10", "program": "our DFT code", "energy_above_hull_meV_per_atom": 11, "magnetic_order": "none"}, "notes_on_the_results": {"notes": ["Part of La 5d lies far down, among the s bands, which pull its lower mark down to −13.9 eV, and can pull its centre too, which comes out at −3.58 eV, so neither is given as a value."]}, "run_times": {"this_property": ["Our DFT code, r²SCAN+rVV10 single point with density of states (10 atoms, 4×4×4 k-mesh, 9×9×9 k-mesh for the density of states): 18 s on 16 vCPUs (Intel Xeon)."]}}